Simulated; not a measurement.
{"series": "Ordered monolayers: R = butyl; bare rutile TiO₂(110); 2.61 molecules per nm²", "what_changes": "the head", "about": "These values are gathered from the members' own records, and the series may have further members that aren't given here. A pair of members is compared in the methods that have both. The methods disagree on it if two put it in opposite orders, each by more than any stated margin, and it's otherwise too close to tell if one is within that margin. Signs are counted likewise. A percentage is null where the mean size is within the margin. Agreement between methods doesn't show that they're right.", "quantities": [{"quantity": "the energy of the equation, per molecule, in eV", "methods_and_checks": ["Plane-wave PAW DFT in VASP 6.6.1, at 0 K with no vibrations. rev-vdW-DF2 relaxed the structures, and r²SCAN+rVV10, optB88-vdW and BEEF-vdW are single points on those. These calculations missed our marks against measured monolayers, as their changes of work function are off by 69 to 87%, mostly too negative, and their energies are unchecked. A second, harder search of 55 random layers found a packing over 0.1 eV lower for 3 of them, by up to 0.3 eV (16%). It moved their changes of work function, which depend strongly on the packing, by about 0.14 eV (12%) on average, and by up to 1.6 eV."], "members": [{"member": "R–COOH → RCOO* + H*", "rev-vdW-DF2": -2.08, "r²SCAN+rVV10": -2.32, "optB88-vdW": -2.35, "BEEF-vdW": -1.58}, {"member": "R–NH₂ → RNH₂*", "rev-vdW-DF2": -1.65, "r²SCAN+rVV10": -1.79, "optB88-vdW": -1.86, "BEEF-vdW": -1.21}, {"member": "R–OH → RO* + H*", "rev-vdW-DF2": -1.45, "r²SCAN+rVV10": -1.61, "optB88-vdW": -1.66}, {"member": "R–PO(OH)₂ → RPO₃H* + H*", "rev-vdW-DF2": -2.86, "r²SCAN+rVV10": -3.17, "optB88-vdW": -3.16, "BEEF-vdW": -2.07}, {"member": "R–SH → RS* + H*", "rev-vdW-DF2": -1.12, "r²SCAN+rVV10": -1.25, "optB88-vdW": -1.3}, {"member": "R–SO₃H → RSO₃* + H*", "rev-vdW-DF2": -2.45, "r²SCAN+rVV10": -2.78, "optB88-vdW": -2.76, "BEEF-vdW": -1.78}]}, {"quantity": "the change of work function, in eV", "methods_and_checks": ["Plane-wave PAW DFT in VASP 6.6.1, at 0 K with no vibrations. rev-vdW-DF2 relaxed the structures, and r²SCAN+rVV10, optB88-vdW and BEEF-vdW are single points on those. These calculations missed our marks against measured monolayers, as their changes of work function are off by 69 to 87%, mostly too negative, and their energies are unchecked. A second, harder search of 55 random layers found a packing over 0.1 eV lower for 3 of them, by up to 0.3 eV (16%). It moved their changes of work function, which depend strongly on the packing, by about 0.14 eV (12%) on average, and by up to 1.6 eV."], "members": [{"member": "R–COOH → RCOO* + H*", "rev-vdW-DF2": -1.4, "r²SCAN+rVV10": -1.42, "optB88-vdW": -1.4, "BEEF-vdW": -1.32}, {"member": "R–NH₂ → RNH₂*", "rev-vdW-DF2": -1.98, "r²SCAN+rVV10": -2.02, "optB88-vdW": -1.99, "BEEF-vdW": -1.95}, {"member": "R–OH → RO* + H*", "rev-vdW-DF2": -1.43, "r²SCAN+rVV10": -1.42, "optB88-vdW": -1.43, "BEEF-vdW": -1.35}, {"member": "R–PO(OH)₂ → RPO₃H* + H*", "rev-vdW-DF2": -1.19, "r²SCAN+rVV10": -1.19, "optB88-vdW": -1.19, "BEEF-vdW": -1.12}, {"member": "R–SH → RS* + H*", "rev-vdW-DF2": -0.72, "r²SCAN+rVV10": -0.67, "optB88-vdW": -0.73, "BEEF-vdW": -0.64}, {"member": "R–SO₃H → RSO₃* + H*", "rev-vdW-DF2": -1.39, "r²SCAN+rVV10": -1.39, "optB88-vdW": -1.39, "BEEF-vdW": -1.3}], "agreement": {"margin": 0.3, "all methods": {"on_each_member's_sign": {"agree": 6, "disagree": 0}, "on_each_pair's_order": {"agree": 9, "disagree": 0, "too_close_to_tell": 6}}, "r²SCAN+rVV10 against rev-vdW-DF2": {"on_each_member's_sign": {"agree": 6, "disagree": 0}, "on_each_pair's_order": {"agree": 9, "disagree": 0, "too_close_to_tell": 6}, "mean_difference": 0.0, "mean_absolute_difference_as_percent_of_the_mean_size": 1.5, "mean_absolute_difference_in_changes_between_members_as_percent_of_their_mean_size": 7.7}, "optB88-vdW against rev-vdW-DF2": {"on_each_member's_sign": {"agree": 6, "disagree": 0}, "on_each_pair's_order": {"agree": 9, "disagree": 0, "too_close_to_tell": 6}, "mean_difference": -0.00333, "mean_absolute_difference_as_percent_of_the_mean_size": 0.2, "mean_absolute_difference_in_changes_between_members_as_percent_of_their_mean_size": 1.1}, "BEEF-vdW against rev-vdW-DF2": {"on_each_member's_sign": {"agree": 6, "disagree": 0}, "on_each_pair's_order": {"agree": 9, "disagree": 0, "too_close_to_tell": 6}, "mean_difference": 0.0717, "mean_absolute_difference_as_percent_of_the_mean_size": 5.3, "mean_absolute_difference_in_changes_between_members_as_percent_of_their_mean_size": 4.7}}}]}